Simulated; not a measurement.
{"material": "I4mm BaSrTi₂O₆(110) [perovskite (100)] on R-3m Cs₂O(10-14)", "family": "junctions of semiconductors and insulators", "design": {"substrate": "Cs2O", "film": "BaSrTi2O6", "fit": 1}, "method": "One abrupt interface between two stoichiometric slabs in vacuum, at 0 K, with the film strained to the substrate. Indices are on the axes of each space group's standard setting. Each crystal was relaxed beforehand in r²SCAN+rVV10 in VASP. The learned potential PET-MAD ranked its faces and endings, and with D3 chose the arrangement, and but for magnetic metals and some other magnets set the film's thinning and inner displacements and each slab's far face, which DFT holds as they are. r²SCAN+rVV10 in our DFT code (PAW, 480 eV, dipole correction) relaxed up to 6 Å on each side of the interface, and the same atoms of each slab alone, for up to three pairs of endings. The values are those of the pair with the highest work of separation less the cost of its two cuts, which is the potential's less what the bare slabs gain in DFT. Band edges are those of the unstrained bulk crystals in HSE06, plus any spin–orbit shift from r²SCAN in VASP, lined up by the atoms' potentials in each slab's middle, and followed to the interface along any field there.", "check_against_measurements": {"summary": "The valence offsets were compared with published measurements on 103 pairs, whatever face was measured, and the conduction offsets on 40, many of them derived from measured gaps. They were 0.91 and 0.93 eV off (root mean square). Half of the valence offsets were within 0.38 eV, but 19 missed by over 1 eV, and the worst by 3.9 eV. Sorted afterwards, those with a face that is said to be made neutral by a partly filled plane, or with a warning of a field, did no better than predicting no change, and those with a gap of over 6 eV were about 1.2 eV off. The work and the dipole are unchecked. About a fifth of the library was added after this comparison: most of its magnets, ordered alloys and semimetals, every crystal of over 24 atoms, and those with Pr, Nd or a noble gas.", "properties": {"valence offset": {"bar": "missed, with a mean error in a change of 0.92 eV, against a bar of 0.35 and 1.76 for predicting no change", "least_change_taken_as_resolved": "0.95 eV"}, "conduction offset": {"bar": "missed, with a mean error in a change of 0.70 eV, against a bar of 0.35 and 1.42 for predicting no change", "least_change_taken_as_resolved": "0.95 eV"}}}, "known_limit": "Our DFT code often warns that a k-mesh, which is shifted off Γ, lacks the crystal's symmetry. For 107 bulk crystals with that warning, the HSE06 gaps were within 0.1 eV of VASP's. Its effect on the slabs is untested.", "warnings": ["BaSrTi₂O₆ is a small ordered cell, which stands for a crystal whose mixed atoms are usually disordered. Its gap and band edges may differ from a random one's by a few tenths of an eV.", "Nothing tests how far the two crystals would react in time, or whether this interface could be grown. Other faces, endings or oxygen contents can give very different values."], "substrate": {"formula": "Cs2O", "space_group": "R-3m", "lattice_lengths_A": [4.155, 4.155, 19.272], "face": "(10-14)", "cells_in_the_ending": 1, "outer_planes_before_relaxing": "Cs₂O, Cs₂O at 2.9 Å", "on_the_relaxed_bare_face": "each element's outermost atom lies at a depth of 0.0 Å for Cs and 0.6 Å for O", "hse06_gap_eV": 2.27, "r2scan_rvv10_gap_without_spin_orbit_coupling_eV": 1.58, "spin_orbit_coupling_included": true, "bare_ionisation_energy_eV": 2.63, "bare_electron_affinity_eV": 0.36}, "film": {"formula": "BaSrTi2O6", "space_group": "I4mm", "lattice_lengths_A": [5.577, 5.577, 7.928], "face": "(110)", "cells_in_the_ending": 1, "outer_planes_before_relaxing": "Ti₂O₄, BaSrO₂ at 2.0 Å", "on_the_relaxed_bare_face": "each element's outermost atom lies at a depth of 0.0 Å for O, 0.1 Å for Ti, 1.8 Å for Sr and 1.9 Å for Ba", "note": "The lattice lengths are the unstrained crystal's, and the bare levels the strained film's.", "hse06_gap_eV": 3.31, "r2scan_rvv10_gap_without_spin_orbit_coupling_eV": 2.23, "spin_orbit_coupling_included": true, "bare_ionisation_energy_eV": 7.22, "bare_electron_affinity_eV": 3.92}, "fit": "2 cells of BaSrTi₂O₆(110) on 2 of Cs₂O(10-14), with [1-10] along [20-2-1], in 66.6 Å² and 142 atoms; the film is strained by +4.8% and +1.7% in the plane and −1.8% along its normal", "values": {"valence_offset_eV": -1.11, "conduction_offset_eV": -0.07, "work_of_separation_J_per_m2": 2.07, "shortest_distance_across_A": 1.8, "interface_dipole_eV": 3.48, "alignment": "between types I and II, as the two conduction edges are nearly level"}, "standard_errors": {}, "definitions": {"valence_offset_eV": "The film's valence edge less the substrate's.", "conduction_offset_eV": "The film's conduction edge less the substrate's.", "work_of_separation_J_per_m2": "The energy to part the interface into two relaxed slabs, with the film still strained.", "shortest_distance_across_A": "The shortest distance between an atom of the substrate and one of the film.", "interface_dipole_eV": "How far joining raises the film's levels against the substrate's, from where a common vacuum level puts them."}, "search": ["the learned potential PET-MAD, with D3's dispersion, relaxed 32 placings of 2 pairs of endings, and has a work of separation of 2.07 J/m² for this one", "Cs₂O ends, before relaxing and in one cell of its face, in Cs₂O, Cs₂O at 2.9 Å", "BaSrTi₂O₆ ends, before relaxing and in one cell of its face, in Ti₂O₄, BaSrO₂ at 2.0 Å", "BaSrTi₂O₆'s indices are on its ordered cell's axes, and its (110) is the (100) face of its parent perovskite"], "other_endings": ["in the same DFT with BaSrTi₂O₆ ending in BaSrO₂, Ti₂O₄ at 2.0 Å, which ranks 1.35 J/m² behind: valence offset −0.72 eV, conduction offset +0.32 eV, dipole +1.03 eV and work of separation 0.72 J/m², with a bare ionisation energy of 4.38 eV for BaSrTi₂O₆ and Sr–O nearest across (its joined cell's furthest atom, of O, moved 0.64 Å; less sure, for a field in a slab)"], "bonding": "shortest distance across 1.80 Å (Ti–O, the film's atom first); contacts within 1.17 times their covalent radii and 0.7 Å of both atoms' shortest: Ti–O 3.0 per nm² at 1.80 Å, O–Cs 24.0 per nm² at 2.89–3.12 Å", "structure": {"cell_A": [[0.0, 8.018, 0.0], [-8.309, 0.0, 0.0], [0.0, 0.0, 51.2]], "symbols": "Cs O Cs Cs O Cs Cs O Cs Cs O Cs Cs O Cs Cs O Cs Cs O Cs Cs O Cs Cs O Cs Cs O Cs Cs O Cs Cs O Cs Cs O Cs Cs O Cs Ba Sr O O O Ti Ti O O O Ba Sr O O O Ti Ti O O O Ba Sr O O O Ti Ti O O O Ba Sr O O O Ti Ti O O O Ba Sr O O O Ti Ti O O O Ba Sr O O O Ti Ti O O O Ba Sr O O O Ti Ti O O O Ba Sr O O O Ti Ti O O O Ba Sr O O O Ti Ti O O O Ba Sr O O O Ti Ti O O O", "substrate_atoms": 42, "positions_from_the_learned_potential_A": [[-2.1, 0.74, 6.89], [-4.18, 2.34, 7.57], [-2.09, 4.39, 7.2], [-4.15, 3.23, 10.15], [-2.08, 5.19, 9.92], [-0.0, 7.13, 9.99], [-2.08, 5.49, 12.81], [-4.15, 7.42, 12.86], [-2.08, 1.34, 12.92], [-4.15, 7.64, 15.69], [-2.08, 1.56, 15.74], [-0.0, 3.49, 15.8], [-2.08, 1.78, 18.57], [-4.15, 3.71, 18.63], [-2.08, 5.65, 18.68], [-4.14, 4.11, 21.44], [-2.06, 6.07, 21.4], [-8.3, 7.85, 21.87], [-2.05, 5.8, 24.61], [-4.11, 7.86, 24.94], [-2.07, 1.83, 24.75], [-6.25, 0.74, 6.89], [-0.02, 2.34, 7.57], [-6.24, 4.39, 7.2], [-8.31, 3.23, 10.15], [-6.24, 5.19, 9.92], [-4.16, 7.13, 9.99], [-6.23, 5.49, 12.81], [-8.31, 7.42, 12.86], [-6.23, 1.34, 12.92], [-8.31, 7.64, 15.69], [-6.23, 1.56, 15.74], [-4.15, 3.49, 15.8], [-6.23, 1.78, 18.57], [-8.31, 3.71, 18.63], [-6.23, 5.65, 18.68], [-8.29, 4.12, 21.44], [-6.23, 6.09, 21.39], [-4.15, 7.84, 21.88], [-6.23, 5.8, 24.6], [-8.26, 7.86, 24.94], [-6.2, 1.83, 24.75], [-2.15, 5.82, 44.29], [-6.42, 5.83, 44.02], [-4.01, 7.98, 44.31], [-4.0, 3.76, 44.31], [-8.28, 5.87, 42.35], [-0.12, 3.8, 42.45], [-0.12, 7.8, 42.45], [-1.97, 3.86, 42.43], [-1.97, 7.83, 42.43], [-4.15, 5.87, 42.49], [-6.27, 5.82, 40.44], [-2.22, 5.8, 40.45], [-4.02, 3.93, 40.47], [-4.03, 7.82, 40.47], [-4.09, 5.89, 38.55], [-0.11, 7.77, 38.55], [-0.11, 3.76, 38.55], [-1.93, 7.86, 38.55], [-1.93, 3.85, 38.56], [-8.25, 5.89, 38.55], [-2.11, 5.81, 36.61], [-6.35, 5.8, 36.61], [-4.04, 7.91, 36.62], [-4.04, 3.84, 36.62], [-8.25, 5.89, 34.68], [-0.11, 3.76, 34.67], [-0.11, 7.77, 34.67], [-1.93, 3.85, 34.67], [-1.93, 7.86, 34.68], [-4.09, 5.89, 34.68], [-6.27, 5.81, 32.74], [-2.19, 5.8, 32.74], [-4.04, 3.9, 32.74], [-4.04, 7.85, 32.74], [-4.09, 5.88, 30.8], [-0.1, 7.77, 30.76], [-0.13, 3.76, 30.87], [-1.93, 7.86, 30.79], [-1.93, 3.86, 30.83], [-8.24, 5.88, 30.8], [-2.11, 5.88, 28.83], [-6.37, 5.92, 28.8], [-4.03, 7.91, 28.86], [-4.05, 3.85, 28.91], [-8.23, 5.78, 26.84], [-0.1, 3.82, 27.15], [-0.09, 7.75, 26.72], [-1.92, 3.83, 26.92], [-1.91, 7.88, 26.92], [-4.04, 5.77, 26.82], [-6.3, 1.81, 44.29], [-2.26, 1.82, 44.02], [-8.16, 3.97, 44.31], [-8.15, 7.77, 44.31], [-4.12, 1.86, 42.35], [-4.27, 7.81, 42.45], [-4.28, 3.79, 42.45], [-6.12, 7.87, 42.43], [-6.12, 3.82, 42.43], [-8.3, 1.86, 42.49], [-2.12, 1.81, 40.44], [-6.37, 1.8, 40.45], [-8.18, 7.94, 40.47], [-8.18, 3.81, 40.47], [-8.25, 1.88, 38.55], [-4.27, 3.76, 38.55], [-4.27, 7.77, 38.55], [-6.08, 3.85, 38.55], [-6.08, 7.86, 38.56], [-4.09, 1.88, 38.55], [-6.27, 1.8, 36.61], [-2.19, 1.79, 36.61], [-8.19, 3.9, 36.62], [-8.2, 7.85, 36.62], [-4.09, 1.88, 34.68], [-4.27, 7.77, 34.67], [-4.27, 3.76, 34.67], [-6.08, 7.86, 34.67], [-6.08, 3.85, 34.68], [-8.25, 1.88, 34.68], [-2.11, 1.8, 32.74], [-6.35, 1.79, 32.74], [-8.19, 7.91, 32.74], [-8.2, 3.84, 32.74], [-8.24, 1.89, 30.81], [-4.29, 3.75, 30.87], [-4.26, 7.76, 30.76], [-6.09, 3.82, 30.83], [-6.09, 7.85, 30.79], [-4.09, 1.89, 30.81], [-6.26, 1.74, 28.81], [-2.19, 1.68, 28.77], [-8.19, 3.9, 28.91], [-8.2, 7.85, 28.86], [-4.07, 2.01, 26.81], [-4.25, 7.71, 26.72], [-4.27, 3.83, 27.15], [-6.07, 7.77, 26.93], [-6.09, 3.91, 26.92], [-8.2, 1.99, 26.82]], "relaxed_positions_A": [[-2.1, 0.74, 6.89], [-4.18, 2.34, 7.57], [-2.09, 4.39, 7.2], [-4.15, 3.23, 10.15], [-2.08, 5.19, 9.92], [-0.0, 7.13, 9.99], [-2.08, 5.49, 12.81], [-4.15, 7.42, 12.86], [-2.08, 1.34, 12.92], [-4.15, 7.64, 15.69], [-2.08, 1.56, 15.74], [0.0, 3.49, 15.8], [-2.08, 1.78, 18.57], [-4.15, 3.71, 18.63], [-2.08, 5.65, 18.68], [-4.15, 4.05, 21.45], [-2.07, 6.01, 21.44], [-8.3, 7.79, 21.86], [-2.06, 5.81, 24.61], [-4.11, 7.87, 24.94], [-2.06, 1.83, 24.73], [-6.25, 0.74, 6.89], [-0.02, 2.34, 7.57], [-6.24, 4.39, 7.2], [-8.31, 3.23, 10.15], [-6.24, 5.19, 9.92], [-4.16, 7.13, 9.99], [-6.23, 5.49, 12.81], [-8.31, 7.42, 12.86], [-6.23, 1.34, 12.92], [-8.31, 7.64, 15.69], [-6.23, 1.56, 15.74], [-4.15, 3.49, 15.8], [-6.23, 1.78, 18.57], [-8.31, 3.71, 18.63], [-6.23, 5.65, 18.68], [-8.3, 4.05, 21.45], [-6.23, 6.02, 21.43], [-4.14, 7.78, 21.86], [-6.23, 5.81, 24.6], [-8.25, 7.87, 24.93], [-6.2, 1.83, 24.73], [-2.16, 5.82, 44.29], [-6.42, 5.83, 44.02], [-4.01, 7.98, 44.3], [-4.0, 3.76, 44.3], [-8.28, 5.87, 42.34], [-0.12, 3.8, 42.45], [-0.13, 7.8, 42.44], [-1.97, 3.87, 42.42], [-1.97, 7.83, 42.43], [-4.16, 5.87, 42.48], [-6.28, 5.82, 40.43], [-2.23, 5.81, 40.45], [-4.03, 3.93, 40.46], [-4.03, 7.82, 40.47], [-4.1, 5.89, 38.54], [-0.12, 7.77, 38.54], [-0.12, 3.76, 38.54], [-1.94, 7.86, 38.54], [-1.94, 3.85, 38.55], [-8.25, 5.89, 38.55], [-2.12, 5.82, 36.61], [-6.36, 5.8, 36.61], [-4.04, 7.91, 36.61], [-4.05, 3.85, 36.61], [-8.25, 5.89, 34.67], [-0.12, 3.76, 34.67], [-0.12, 7.77, 34.67], [-1.94, 3.85, 34.67], [-1.94, 7.86, 34.68], [-4.1, 5.89, 34.67], [-6.27, 5.82, 32.73], [-2.2, 5.8, 32.73], [-4.04, 3.9, 32.74], [-4.05, 7.85, 32.74], [-4.09, 5.88, 30.79], [-0.11, 7.78, 30.76], [-0.13, 3.77, 30.86], [-1.94, 7.85, 30.79], [-1.94, 3.86, 30.82], [-8.25, 5.88, 30.79], [-2.1, 5.89, 28.82], [-6.36, 5.92, 28.8], [-4.04, 7.9, 28.85], [-4.06, 3.86, 28.9], [-8.23, 5.8, 26.83], [-0.09, 3.83, 27.14], [-0.09, 7.77, 26.72], [-1.91, 3.83, 26.92], [-1.91, 7.9, 26.91], [-4.05, 5.79, 26.81], [-6.31, 1.81, 44.29], [-2.27, 1.82, 44.02], [-8.17, 3.97, 44.3], [-8.16, 7.77, 44.3], [-4.13, 1.86, 42.34], [-4.28, 7.81, 42.45], [-4.28, 3.79, 42.44], [-6.13, 7.88, 42.42], [-6.13, 3.82, 42.43], [-8.31, 1.86, 42.48], [-2.13, 1.81, 40.43], [-6.38, 1.8, 40.45], [-8.19, 7.94, 40.46], [-8.19, 3.81, 40.47], [-8.25, 1.88, 38.54], [-4.27, 3.76, 38.54], [-4.27, 7.77, 38.54], [-6.09, 3.85, 38.54], [-6.09, 7.86, 38.55], [-4.1, 1.88, 38.55], [-6.27, 1.81, 36.61], [-2.2, 1.8, 36.61], [-8.2, 3.9, 36.61], [-8.2, 7.85, 36.61], [-4.1, 1.88, 34.67], [-4.27, 7.77, 34.67], [-4.27, 3.76, 34.67], [-6.09, 7.86, 34.67], [-6.09, 3.85, 34.68], [-8.25, 1.88, 34.67], [-2.12, 1.81, 32.73], [-6.36, 1.8, 32.73], [-8.2, 7.91, 32.74], [-8.2, 3.85, 32.74], [-8.25, 1.89, 30.8], [-4.29, 3.76, 30.86], [-4.26, 7.76, 30.76], [-6.1, 3.82, 30.82], [-6.09, 7.85, 30.79], [-4.09, 1.89, 30.8], [-6.26, 1.74, 28.81], [-2.19, 1.69, 28.77], [-8.19, 3.9, 28.9], [-8.2, 7.85, 28.86], [-4.07, 2.01, 26.81], [-4.25, 7.72, 26.72], [-4.26, 3.84, 27.14], [-6.07, 7.78, 26.92], [-6.08, 3.92, 26.92], [-8.2, 1.99, 26.81]], "largest_force_eV_per_A": 0.044}, "notes_on_the_results": {"warnings": ["In the slab of BaSrTi₂O₆, the elements' potentials have shifted from the bulk's by amounts that differ by 0.57 eV, and their mean places its edges."]}, "run_times": ["structure search with the learned potential PET-MAD and D3 (142 atoms): 390 s on 16 vCPUs (AMD EPYC).", "r²SCAN+rVV10 potentials and edges of a bulk crystal in our DFT code, 2 runs (3 to 10 atoms): 3 to 10 s each on 16 vCPUs (AMD EPYC).", "HSE06 band edges of a bulk crystal in our DFT code, 2 runs (3 to 10 atoms): 11 to 13 s each on 16 vCPUs (AMD EPYC, Intel Xeon).", "r²SCAN+rVV10 relaxation of a slab in our DFT code, 5 runs (42 to 142 atoms): 27 to 405 s each on 16 vCPUs (Intel Xeon).", "r²SCAN+rVV10 single point of a slab in our DFT code, 5 runs (42 to 142 atoms): 44 to 492 s each on 16 vCPUs (Intel Xeon)."]}